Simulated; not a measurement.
{"series": "Diffusion of N along grain boundaries of Ru (hcp)", "what_changes": "the boundary", "about": "These values are gathered from the members' own records, and the series may have further members that aren't given here. A pair of members is compared in the methods that have both. The methods disagree on it if two put it in opposite orders, each by more than any stated margin, and it's otherwise too close to tell if one is within that margin. Signs are counted likewise. A percentage is null where the mean size is within the margin. Agreement between methods doesn't show that they're right.", "quantities": [{"quantity": "activation energy in the easiest direction, in eV", "methods_and_checks": ["r²SCAN forms and saddles in the DFT code, from a learned potential's search, with the other methods as single points on those structures, scaled to their own lattices. They're at 0 K, with one defect in a small periodic cell. Each activation energy counts from the lowest state in its own cell, so a boundary that binds the mover can have a higher one than the crystal and still carry more. H, B, C, N and O were made to travel only as interstitials. This sort missed its lab check, of activation energies in metals. Differences between guests in one metal were off by 0.41 eV, or 148% of their measured size. Differences between metals' self-diffusion were off by 0.50 eV, or 54% of their measured size. Most guests' measurements are of the triple product, which includes segregation, and were compared with the route's top over the guest in the perfect crystal. The median of three of our higher-energy boundaries stood for a polycrystal. Each was taken in its easiest direction, though a real polycrystal needs the harder ones too."], "members": [{"member": "Σ13 (31-40)[0001] symmetric tilt boundary", "r²SCAN": 0.54, "PBEsol": 0.58, "RPBE": 0.51}, {"member": "(10-11)[1-210] symmetric tilt boundary", "r²SCAN": 0.89, "PBEsol": 0.96, "RPBE": 0.81}, {"member": "(11-22)[1-100] symmetric tilt boundary", "r²SCAN": 0.92, "PBEsol": 1.11, "RPBE": 0.81}, {"member": "(10-13)[1-210] symmetric tilt boundary", "r²SCAN": 1.35, "PBEsol": 1.42, "RPBE": 1.24}, {"member": "(10-12)[1-210] symmetric tilt boundary", "r²SCAN": 0.76, "PBEsol": 0.78, "RPBE": 0.68}, {"member": "(11-21)[1-100] symmetric tilt boundary", "r²SCAN": 0.9, "PBEsol": 0.95, "RPBE": 0.83}, {"member": "(20-21)[1-210] symmetric tilt boundary", "r²SCAN": 0.95, "PBEsol": 0.96, "RPBE": 0.84}, {"member": "Σ7 (0001) twist boundary", "r²SCAN": 1.66, "PBEsol": 1.76, "RPBE": 1.49}, {"member": "Σ7 (21-30)[0001] symmetric tilt boundary", "r²SCAN": 0.61, "PBEsol": 0.63, "RPBE": 0.5}, {"member": "(11-23)[1-100] symmetric tilt boundary", "r²SCAN": 0.81, "PBEsol": 0.75, "RPBE": 0.75}, {"member": "(21-31) twin boundary", "r²SCAN": 0.56, "PBEsol": 0.5, "RPBE": 0.55}, {"member": "(11-24)[1-100] symmetric tilt boundary", "r²SCAN": 1.33, "PBEsol": 1.41, "RPBE": 1.18}], "agreement": {"margin": 0.05, "all methods": {"on_each_member's_sign": {"agree": 12, "disagree": 0}, "on_each_pair's_order": {"agree": 55, "disagree": 0, "too_close_to_tell": 11}}, "PBEsol against r²SCAN": {"on_each_member's_sign": {"agree": 12, "disagree": 0}, "on_each_pair's_order": {"agree": 55, "disagree": 0, "too_close_to_tell": 11}, "mean_difference": 0.0442, "mean_absolute_difference_as_percent_of_the_mean_size": 6.8, "mean_absolute_difference_in_changes_between_members_as_percent_of_their_mean_size": 19.8}, "RPBE against r²SCAN": {"on_each_member's_sign": {"agree": 12, "disagree": 0}, "on_each_pair's_order": {"agree": 55, "disagree": 0, "too_close_to_tell": 11}, "mean_difference": -0.0908, "mean_absolute_difference_as_percent_of_the_mean_size": 9.7, "mean_absolute_difference_in_changes_between_members_as_percent_of_their_mean_size": 13.6}}}, {"quantity": "segregation energy of the lowest state, in eV (negative where it's bound)", "methods_and_checks": ["r²SCAN forms and saddles in the DFT code, from a learned potential's search, with the other methods as single points on those structures, scaled to their own lattices. They're at 0 K, with one defect in a small periodic cell. Each activation energy counts from the lowest state in its own cell, so a boundary that binds the mover can have a higher one than the crystal and still carry more. H, B, C, N and O were made to travel only as interstitials. This sort missed its lab check, of activation energies in metals. Differences between guests in one metal were off by 0.41 eV, or 148% of their measured size. Differences between metals' self-diffusion were off by 0.50 eV, or 54% of their measured size. Most guests' measurements are of the triple product, which includes segregation, and were compared with the route's top over the guest in the perfect crystal. The median of three of our higher-energy boundaries stood for a polycrystal. Each was taken in its easiest direction, though a real polycrystal needs the harder ones too."], "members": [{"member": "Σ13 (31-40)[0001] symmetric tilt boundary", "r²SCAN": -1.52, "PBEsol": -1.58, "RPBE": -1.39}, {"member": "(10-11)[1-210] symmetric tilt boundary", "r²SCAN": -0.69, "PBEsol": -0.71, "RPBE": -0.63}, {"member": "(11-22)[1-100] symmetric tilt boundary", "r²SCAN": -0.66, "PBEsol": -0.77, "RPBE": -0.63}, {"member": "(10-13)[1-210] symmetric tilt boundary", "r²SCAN": -1.35, "PBEsol": -1.34, "RPBE": -1.26}, {"member": "(10-12)[1-210] symmetric tilt boundary", "r²SCAN": -1.07, "PBEsol": -1.06, "RPBE": -0.97}, {"member": "(11-21)[1-100] symmetric tilt boundary", "r²SCAN": -0.54, "PBEsol": -0.53, "RPBE": -0.52}, {"member": "(20-21)[1-210] symmetric tilt boundary", "r²SCAN": -1.26, "PBEsol": -1.32, "RPBE": -1.16}, {"member": "Σ7 (0001) twist boundary", "r²SCAN": -1.5, "PBEsol": -1.51, "RPBE": -1.37}, {"member": "Σ7 (21-30)[0001] symmetric tilt boundary", "r²SCAN": -1.74, "PBEsol": -1.75, "RPBE": -1.58}, {"member": "(11-23)[1-100] symmetric tilt boundary", "r²SCAN": -1.54, "PBEsol": -1.59, "RPBE": -1.42}, {"member": "(21-31) twin boundary", "r²SCAN": -1.7, "PBEsol": -1.74, "RPBE": -1.58}, {"member": "(11-24)[1-100] symmetric tilt boundary", "r²SCAN": -1.8, "PBEsol": -1.84, "RPBE": -1.66}], "agreement": {"margin": 0.05, "all methods": {"on_each_member's_sign": {"agree": 12, "disagree": 0}, "on_each_pair's_order": {"agree": 60, "disagree": 0, "too_close_to_tell": 6}}, "PBEsol against r²SCAN": {"on_each_member's_sign": {"agree": 12, "disagree": 0}, "on_each_pair's_order": {"agree": 60, "disagree": 0, "too_close_to_tell": 6}, "mean_difference": -0.0308, "mean_absolute_difference_as_percent_of_the_mean_size": 2.8, "mean_absolute_difference_in_changes_between_members_as_percent_of_their_mean_size": 8.1}, "RPBE against r²SCAN": {"on_each_member's_sign": {"agree": 12, "disagree": 0}, "on_each_pair's_order": {"agree": 61, "disagree": 0, "too_close_to_tell": 5}, "mean_difference": 0.1, "mean_absolute_difference_as_percent_of_the_mean_size": 7.8, "mean_absolute_difference_in_changes_between_members_as_percent_of_their_mean_size": 9.7}}}, {"quantity": "activation energy in the easiest direction less the perfect crystal's, in eV", "methods_and_checks": ["r²SCAN forms and saddles in the DFT code, from a learned potential's search, with the other methods as single points on those structures, scaled to their own lattices. They're at 0 K, with one defect in a small periodic cell. Each activation energy counts from the lowest state in its own cell, so a boundary that binds the mover can have a higher one than the crystal and still carry more. H, B, C, N and O were made to travel only as interstitials. This sort missed its lab check, of activation energies in metals. Differences between guests in one metal were off by 0.41 eV, or 148% of their measured size. Differences between metals' self-diffusion were off by 0.50 eV, or 54% of their measured size. Most guests' measurements are of the triple product, which includes segregation, and were compared with the route's top over the guest in the perfect crystal. The median of three of our higher-energy boundaries stood for a polycrystal. Each was taken in its easiest direction, though a real polycrystal needs the harder ones too."], "members": [{"member": "Σ13 (31-40)[0001] symmetric tilt boundary", "r²SCAN": -0.47, "PBEsol": -0.48, "RPBE": -0.37}, {"member": "(10-11)[1-210] symmetric tilt boundary", "r²SCAN": -0.11, "PBEsol": -0.1, "RPBE": -0.07}, {"member": "(11-22)[1-100] symmetric tilt boundary", "r²SCAN": -0.09, "PBEsol": 0.04, "RPBE": -0.06}, {"member": "(10-13)[1-210] symmetric tilt boundary", "r²SCAN": 0.35, "PBEsol": 0.36, "RPBE": 0.36}, {"member": "(10-12)[1-210] symmetric tilt boundary", "r²SCAN": -0.24, "PBEsol": -0.29, "RPBE": -0.2}, {"member": "(11-21)[1-100] symmetric tilt boundary", "r²SCAN": -0.1, "PBEsol": -0.11, "RPBE": -0.05}, {"member": "(20-21)[1-210] symmetric tilt boundary", "r²SCAN": -0.05, "PBEsol": -0.11, "RPBE": -0.04}, {"member": "Σ7 (0001) twist boundary", "r²SCAN": 0.65, "PBEsol": 0.69, "RPBE": 0.62}, {"member": "Σ7 (21-30)[0001] symmetric tilt boundary", "r²SCAN": -0.4, "PBEsol": -0.44, "RPBE": -0.38}, {"member": "(11-23)[1-100] symmetric tilt boundary", "r²SCAN": -0.2, "PBEsol": -0.32, "RPBE": -0.13}, {"member": "(21-31) twin boundary", "r²SCAN": -0.44, "PBEsol": -0.57, "RPBE": -0.33}, {"member": "(11-24)[1-100] symmetric tilt boundary", "r²SCAN": 0.32, "PBEsol": 0.35, "RPBE": 0.3}], "agreement": {"margin": 0.05, "all methods": {"on_each_member's_sign": {"agree": 9, "disagree": 0, "too_close_to_tell": 3}, "on_each_pair's_order": {"agree": 55, "disagree": 0, "too_close_to_tell": 11}}, "PBEsol against r²SCAN": {"on_each_member's_sign": {"agree": 10, "disagree": 0, "too_close_to_tell": 2}, "on_each_pair's_order": {"agree": 55, "disagree": 0, "too_close_to_tell": 11}, "mean_difference": -0.0167, "mean_absolute_difference_as_percent_of_the_mean_size": 18.7, "mean_absolute_difference_in_changes_between_members_as_percent_of_their_mean_size": 20.9}, "RPBE against r²SCAN": {"on_each_member's_sign": {"agree": 10, "disagree": 0, "too_close_to_tell": 2}, "on_each_pair's_order": {"agree": 55, "disagree": 0, "too_close_to_tell": 11}, "mean_difference": 0.0358, "mean_absolute_difference_as_percent_of_the_mean_size": 15.5, "mean_absolute_difference_in_changes_between_members_as_percent_of_their_mean_size": 12.8}}}, {"quantity": "activation energy of that mover's dilute flux in the easiest direction less the perfect crystal's, in eV (with the segregation energy counted)", "methods_and_checks": ["r²SCAN forms and saddles in the DFT code, from a learned potential's search, with the other methods as single points on those structures, scaled to their own lattices. They're at 0 K, with one defect in a small periodic cell. Each activation energy counts from the lowest state in its own cell, so a boundary that binds the mover can have a higher one than the crystal and still carry more. H, B, C, N and O were made to travel only as interstitials. This sort missed its lab check, of activation energies in metals. Differences between guests in one metal were off by 0.41 eV, or 148% of their measured size. Differences between metals' self-diffusion were off by 0.50 eV, or 54% of their measured size. Most guests' measurements are of the triple product, which includes segregation, and were compared with the route's top over the guest in the perfect crystal. The median of three of our higher-energy boundaries stood for a polycrystal. Each was taken in its easiest direction, though a real polycrystal needs the harder ones too."], "members": [{"member": "Σ13 (31-40)[0001] symmetric tilt boundary", "r²SCAN": -1.99, "PBEsol": -2.06, "RPBE": -1.75}, {"member": "(10-11)[1-210] symmetric tilt boundary", "r²SCAN": -0.8, "PBEsol": -0.81, "RPBE": -0.7}, {"member": "(11-22)[1-100] symmetric tilt boundary", "r²SCAN": -0.75, "PBEsol": -0.73, "RPBE": -0.69}, {"member": "(10-13)[1-210] symmetric tilt boundary", "r²SCAN": -1.0, "PBEsol": -0.98, "RPBE": -0.89}, {"member": "(10-12)[1-210] symmetric tilt boundary", "r²SCAN": -1.32, "PBEsol": -1.35, "RPBE": -1.17}, {"member": "(11-21)[1-100] symmetric tilt boundary", "r²SCAN": -0.65, "PBEsol": -0.65, "RPBE": -0.57}, {"member": "(20-21)[1-210] symmetric tilt boundary", "r²SCAN": -1.31, "PBEsol": -1.42, "RPBE": -1.2}, {"member": "Σ7 (0001) twist boundary", "r²SCAN": -0.85, "PBEsol": -0.82, "RPBE": -0.75}, {"member": "Σ7 (21-30)[0001] symmetric tilt boundary", "r²SCAN": -2.13, "PBEsol": -2.18, "RPBE": -1.96}, {"member": "(11-23)[1-100] symmetric tilt boundary", "r²SCAN": -1.74, "PBEsol": -1.9, "RPBE": -1.55}, {"member": "(21-31) twin boundary", "r²SCAN": -2.14, "PBEsol": -2.31, "RPBE": -1.91}, {"member": "(11-24)[1-100] symmetric tilt boundary", "r²SCAN": -1.48, "PBEsol": -1.49, "RPBE": -1.36}], "agreement": {"margin": 0.05, "all methods": {"on_each_member's_sign": {"agree": 12, "disagree": 0}, "on_each_pair's_order": {"agree": 62, "disagree": 0, "too_close_to_tell": 4}}, "PBEsol against r²SCAN": {"on_each_member's_sign": {"agree": 12, "disagree": 0}, "on_each_pair's_order": {"agree": 62, "disagree": 0, "too_close_to_tell": 4}, "mean_difference": -0.045, "mean_absolute_difference_as_percent_of_the_mean_size": 4.2, "mean_absolute_difference_in_changes_between_members_as_percent_of_their_mean_size": 12.1}, "RPBE against r²SCAN": {"on_each_member's_sign": {"agree": 12, "disagree": 0}, "on_each_pair's_order": {"agree": 62, "disagree": 0, "too_close_to_tell": 4}, "mean_difference": 0.138, "mean_absolute_difference_as_percent_of_the_mean_size": 10.3, "mean_absolute_difference_in_changes_between_members_as_percent_of_their_mean_size": 10.3}}}]}